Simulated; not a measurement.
{"property": "local vibrational modes of a defect", "host": "4H-SiC", "formula": "SiC", "defect": "an interstitial N", "symbol": "N_i", "charge": "+1", "space_group_of_the_host": "P6_3mc", "series": ["Local modes of an interstitial atom in 4H-SiC", "Local modes of N_i in 4H-SiC, by charge", "Local modes of N_i(+1) across hosts"], "method": "Every value is calculated by DFT, and not measured, in the plane-wave PAW program VASP 6.6.1, and is in the meta-GGA r²SCAN unless it's under another method's name. The cell has 96 sites, on the lattice of r²SCAN in our DFT code, with one mean-value k-point, a cutoff of 500 eV and the PAW files C_GW_new, N_GW_new and Si. Its charge has a uniform background, and its forces no correction for that. Each run began with a rough one in PBEsol, from neutral atoms, whose mismatch in charge can set off a BRMIX warning there. The form and spin that it starts from were the lowest at this charge in HSE06, in a search of many sites, shapes and spins in our DFT code, on an earlier build, in which this charge is stable for some Fermi levels. That leaves out states whose carrier spreads into the host's bands. Such a search misses a lower form in about 4% of cases. r²SCAN relaxed that start, and moved the light atom (N#1) by ±0.02 Å along three axes. The other force constants began as the perfect supercell's in r²SCAN, with guessed springs for new bonds. Those that a local mode needs were then calculated, by further moves along it, until at least 95% of it lay along calculated moves. That analysis is by our own code. To compare methods, the screened hybrid HSE06 and the GGAs PBEsol and RPBE were each set to relax the defect in that cell, and to move it there along the highest of those modes, up to three (only the highest of a degenerate set), allowing for a small change in their shape. All keep that one lattice. Each method's own would change its values. There is no dispersion term, spin–orbit coupling, temperature or zero-point expansion of the lattice.", "lab_check": "For modes of heavier atoms, r²SCAN passed a check against 45 measured lines in semiconductors, with none in an oxide. It found no mode for one. Its harmonic values of the rest were 2.0% off on average and 9% at worst, and its changes between defects in one host were 8% off, with the right sign in 269 of the 270 that were over 3%. HSE06 was about 2% off, and PBEsol and RPBE 3 to 4% too low. Over both H and heavier atoms, 45 isotope shifts were 4.6% off. Most of the measured lines were read in abstracts, reviews and tables, and no mode in a gap of the host's bands was among them.", "known_error": "In 95 defects in oxides, nitrides and other crystals with wide gaps, a cell of about twice this size changed local modes by 0.5% on average and 2.6% at most, but for one that relaxed otherwise. A 2×2×2 k-mesh changed those of about 120 defects by 0.2% on average and 3% at most. Harder PAW files at 950 eV changed 115 defects' modes by 0.5% on average and 7% at most. Moving every atom changed three defects' by at most 0.2%. A mode near a band's edge can count as local in one cell and not in another, and one can be missed if it's weakly localised, above all in a gap, or if it lies mostly on a displaced neighbour. Under 1,000 cm⁻¹ HSE06's values, which come from its forces, are now and then rough. ", "definitions": "A local mode here lies outside the perfect crystal's phonon bands (over 1% above their top, or in a gap and 2.5% clear of them), and has at least 30% of its kinetic energy on the light atoms and their neighbours. The defect's other atoms may have modes of their own, which are given apart, and only where they were calculated and lie over 2% above the bands. The point group is that of the atoms within about 3 Å of the defect, to 0.05 Å. Modes that it makes degenerate are given as one, at their mean, since the cell's shape and its k-points can split them, and can lower the point group too. Wavenumbers are harmonic unless they're called anharmonic, and are for each element's commonest isotope. Whether a mode shows in infrared absorption or Raman scattering isn't calculated. A light atom's force constants and own wavenumbers are with every other atom held, along its three principal axes, and aren't lines of a spectrum. Its quartiles are those of the wavenumbers among which its kinetic energy along that axis is shared once all atoms move. Inside the host's bands these are rough, since they rest mostly on the perfect crystal's force constants, and are no sharp lines. A small v is a vacancy.", "structure_in_r²SCAN": {"shape": "One N lies 0.70 Å from a 4-fold site of C, with 1 C at 1.32 Å and 2 Si at 1.74 to 1.76 Å. Of the host's other atoms, these have drawn apart: Si–C from 1.90 to 2.55 Å and C–Si from 1.88 to 2.52 Å.", "point_group": "C1, but within 0.15 Å of Cs", "atoms_Å": {"N#1": "0.000 0.000 0.000", "C#2": "0.037 -1.059 0.793", "Si#3": "0.018 -0.434 -1.682", "Si#4": "0.060 1.456 0.994", "Si#5": "-1.658 -1.641 1.159", "Si#6": "1.737 -1.596 1.204"}, "largest_force_left_eV/Å": 0.002}, "electrons_in_r²SCAN": {"net_spin_μB": 0, "least_gap_within_one_spin_at_the_k_point_eV": 0.82, "energies_of_other_net_spins_above_it_unrelaxed_eV": {"2 μB": 0.23}}, "top_of_the_host's_phonon_bands_in_r²SCAN": "956 cm⁻¹, from the force constants of a perfect cell of 160 sites. Those lack the long-range field of the longest longitudinal optical waves, which may lie higher, or in a gap. Without that field a gap among the optical bands can also close, and a mode in it then isn't listed.", "local_modes": [{"r²SCAN_wavenumber_cm⁻¹": 1418, "degeneracy": 1, "lies": "48% above the host's phonon bands", "motion": "It mainly stretches C#2–N#1.", "shares_of_its_kinetic_energy": {"C#2": 0.5, "N#1": 0.48}, "moves_for_a_longest_of_1": {"N#1": "-0.02 0.71 -0.57", "C#2": "0.04 -0.80 0.60"}, "changes_of_bonds_with_those_moves": {"N#1–C#2": 1.91, "N#1–Si#3": -0.37, "N#1–Si#4": -0.24}, "direction_of_N#1's_move": "51° from the c axis", "isotopes_in_r²SCAN": [{"change": "¹⁵N in place of ¹⁴N at N#1", "wavenumber_cm⁻¹": 1395, "shift_cm⁻¹": -22.9}, {"change": "¹³C in place of ¹²C at C#2", "wavenumber_cm⁻¹": 1391, "shift_cm⁻¹": -27.6}], "by_method_cm⁻¹": {"r²SCAN": 1418, "HSE06": 1472, "PBEsol": 1404, "RPBE": 1392}, "methods'_range_as_%_of_their_mean": 5.6}, {"r²SCAN_wavenumber_cm⁻¹": 997, "degeneracy": 1, "lies": "4% above the host's phonon bands, but so near them that the longest longitudinal optical waves, which the cell lacks, may reach it", "motion": "It's mostly a motion of other atoms, with under a tenth of its kinetic energy on N#1.", "shares_of_its_kinetic_energy": {"C#2": 0.72, "Si#5": 0.11, "Si#6": 0.11}, "moves_for_a_longest_of_1": {"N#1": "-0.04 -0.04 -0.03", "C#2": "1.00 0.05 0.03", "Si#5": "-0.26 -0.04 0.01", "Si#6": "-0.25 0.02 -0.03"}, "isotopes_in_r²SCAN": [{"change": "¹³C in place of ¹²C at C#2", "wavenumber_cm⁻¹": 970, "shift_cm⁻¹": -27.1}], "by_method_cm⁻¹": {"r²SCAN": 997, "HSE06": 997, "PBEsol": 974, "RPBE": 982}, "methods'_range_as_%_of_their_mean": 2.3}, {"r²SCAN_wavenumber_cm⁻¹": 646, "degeneracy": 1, "lies": "in the gap between the host's phonon bands, from 627 to 740 cm⁻¹", "shares_of_its_kinetic_energy": {"N#1": 0.17, "C#2": 0.15, "Si#3": 0.11, "Si#6": 0.09, "Si#5": 0.09, "Si#4": 0.08}, "moves_for_a_longest_of_1": {"N#1": "-0.05 -0.85 0.47", "C#2": "-0.01 -0.60 0.80", "Si#3": "0.02 0.01 -0.56", "Si#4": "-0.01 0.46 0.16", "Si#5": "0.45 0.17 -0.19", "Si#6": "-0.44 0.13 -0.23"}, "changes_of_bonds_with_those_moves": {"N#1–Si#3": 0.78, "N#1–Si#4": 0.91}, "isotopes_in_r²SCAN": [{"change": "¹⁵N in place of ¹⁴N at N#1", "no_value": "It then mixes with other modes, or no longer counts as local."}], "by_method_cm⁻¹": {"r²SCAN": 646, "HSE06": 646, "PBEsol": 627, "RPBE": 631}, "methods'_range_as_%_of_their_mean": 2.9}], "light_atoms_in_r²SCAN": [{"atom": "N#1", "neighbours_Å": {"C#2": 1.323, "Si#3": 1.737, "Si#4": 1.764}, "principal_axes": [{"axis": "0.02 -0.77 0.64", "force_constant_eV/Å²": 57.3, "own_wavenumber_cm⁻¹": 1055, "quartiles_cm⁻¹": [510, 790, 1420]}, {"axis": "0.06 0.64 0.76", "force_constant_eV/Å²": 30.3, "own_wavenumber_cm⁻¹": 767, "quartiles_cm⁻¹": [760, 850, 890]}, {"axis": "1.00 -0.02 -0.05", "force_constant_eV/Å²": 4.74, "own_wavenumber_cm⁻¹": 303, "quartiles_cm⁻¹": [220, 250, 340]}]}], "bonds_by_method_Å": {"N#1–C#2": {"r²SCAN": 1.323, "HSE06": 1.315, "PBEsol": 1.325, "RPBE": 1.33}}, "host_crystal": {"primitive_cell_Å": ["3.0779 0.0000 0.0000", "-1.5390 2.6655 0.0000", "0.0000 0.0000 10.0772"], "supercell_matrices": {"96 sites": [[4, 2, 0], [-2, 2, 0], [1, 2, 1]]}}, "run_times": ["r²SCAN relaxation, force constants and local modes, in VASP, in the small cell (97 atoms): 1,671 s on 16 vCPUs (AMD EPYC).", "HSE06 relaxation and displacements, in VASP, in the small cell (97 atoms): 1,917 s on 32 vCPUs (AMD EPYC).", "PBEsol relaxation and displacements, in VASP, in the small cell (97 atoms): 321 s on 16 vCPUs (AMD EPYC).", "RPBE relaxation and displacements, in VASP, in the small cell (97 atoms): 227 s on 16 vCPUs (AMD EPYC).", "r²SCAN single point at another spin, in VASP, in the small cell (97 atoms): 72 s on 16 vCPUs (AMD EPYC)."]}